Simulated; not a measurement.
{"formula": "Ta2V3Sn", "space_group": "P6_3/mmc", "property": "plasma frequency and Fermi velocity", "method": {"name": "r²SCAN", "program": "The DFT code and BoltzTraP2 26.3.1", "known_error": "In our tests on 28 metals, its plasma frequencies missed the measured ones by 13% in the median and were mostly too high, most of all in the magnets Fe and FeSn, at 1.7 and 2.6 times the measured."}, "notes": ["BoltzTraP2 interpolated the bands from 1397 irreducible k-points. The sums over the Fermi surface are at 300 K, without spin–orbit coupling. The plasma frequency is Drude's, unscreened. All electrons are taken to have one mean free path λ, which isn't calculated. Correlations that make electrons heavier are left out."], "values": {"plasma_frequency_eV": 2.8, "rms_fermi_velocity_1e5_m_per_s": 1.94, "resistivity_times_mean_free_path_1e-16_ohm_m2": 13.5, "lowest_plasma_frequency_eV": 2.69, "highest_plasma_frequency_eV": 3.0, "resistivity_times_mean_free_path_along_best_axis_1e-16_ohm_m2": 12.5, "resistivity_times_mean_free_path_along_worst_axis_1e-16_ohm_m2": 14.0}, "structure": {"cell": {"a": 5.057, "c": 8.676}, "sites": [["Ta", "4f", "1/3", "2/3", 0.0647], ["V", "6h", 0.8219, 0.6438, 0.25], ["Sn", "2a", 0, 0, 0]], "relaxed_in": "r²SCAN", "starting_structure": "a guess, made by putting other elements into another crystal's structure, and relaxing or resizing it with learned potentials"}, "ground_state": {"method": "r²SCAN", "program": "dft", "energy_above_hull_meV_per_atom": 57, "magnetic_order": "none"}, "notes_on_the_results": {"notes": ["The plasma frequency is 2.69 eV in the ab plane and 3.00 along c, with a root mean square of 2.80. On their own k-mesh, these sums have 1.27 states per eV and atom at the Fermi level.", "The resistivity times λ is 14.0 × 10⁻¹⁶ Ω m² in the ab plane and 12.5 along c, with a harmonic mean of 13.5."]}, "run_times": {"this_property": ["r²SCAN single point with band energies (12 atoms, 320 k-points, bands at 48 k-points): 16 s on 4 vCPUs (AMD EPYC).", "r²SCAN single point with band energies, 8 runs (12 atoms, 320 k-points): from 11 s (bands at 105 k-points) to 32 s (bands at 1,397 k-points) on 16 vCPUs (AMD EPYC), summing to 2.8 min.", "BoltzTraP2, band interpolation and Boltzmann transport, 5 runs (12 atoms, 8 bands): from 3 s (48 irreducible k-points) to 19 s (1,397 irreducible k-points) on 4 vCPUs (Intel Xeon), summing to 34 s.", "Together these used 48 vCPU-minutes."]}}